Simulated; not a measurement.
{"formula": "Y2Pd3P", "space_group": "Fmmm", "property": "plasma frequency and Fermi velocity", "method": {"name": "r²SCAN", "program": "The DFT code and BoltzTraP2 26.3.1", "known_error": "In our tests on 28 metals, its plasma frequencies missed the measured ones by 13% in the median and were mostly too high, most of all in the magnets Fe and FeSn, at 1.7 and 2.6 times the measured."}, "notes": ["BoltzTraP2 interpolated the bands from 2682 irreducible k-points. The sums over the Fermi surface are at 300 K, without spin–orbit coupling. The plasma frequency is Drude's, unscreened. All electrons are taken to have one mean free path λ, which isn't calculated. Correlations that make electrons heavier are left out."], "structure": {"cell": {"a": 7.347, "b": 8.508, "c": 15.061}, "sites": [["Y", "8f", 0.25, 0.25, 0.25], ["Y", "8g", 0.2436, 0, 0], ["Pd", "8i", 0, 0, 0.178], ["Pd", "16m", 0, 0.2366, 0.4129], ["P", "8i", 0, 0, 0.3341]], "relaxed_in": "r²SCAN", "starting_structure": "a guess, made by putting other elements into a known structure and scaling its cell"}, "values": {"plasma_frequency_eV": 2.42, "rms_fermi_velocity_1e5_m_per_s": 4.02, "resistivity_times_mean_free_path_1e-16_ohm_m2": 36.3, "lowest_plasma_frequency_eV": 0.94, "highest_plasma_frequency_eV": 2.96, "resistivity_times_mean_free_path_along_best_axis_1e-16_ohm_m2": 24.2, "resistivity_times_mean_free_path_along_worst_axis_1e-16_ohm_m2": 206}, "ground_state": {"method": "r²SCAN", "program": "dft", "energy_above_hull_meV_per_atom": 183, "magnetic_order": "none"}, "notes_on_the_results": {"notes": ["The plasma frequency is 2.96 eV along c, 2.82 along b and 0.94 along a, with a root mean square of 2.42. On their own k-mesh, these sums have 0.27 states per eV and atom at the Fermi level.", "The resistivity times λ is 24.2 × 10⁻¹⁶ Ω m² along c, 27.4 along b and 206 along a, with a harmonic mean of 36.3."]}, "run_times": {"this_property": ["r²SCAN single point with band energies, 11 runs (12 atoms, 192 k-points): from 10 s (bands at 65 k-points) to 40 s (bands at 894 k-points) on 16 vCPUs (AMD EPYC), summing to 5.1 min.", "BoltzTraP2, band interpolation and Boltzmann transport, 5 runs (12 atoms): from 4 s (5 bands, 65 irreducible k-points) to 49 s (6 bands, 2,682 irreducible k-points) on 4 vCPUs (AMD EPYC), summing to 70 s.", "Together these used 86 vCPU-minutes."]}}